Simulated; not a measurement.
{"film": "amorphous Ga–Zn oxide (Ga:Zn = 1:2)", "defect": "two H in an oxygen vacancy", "series": "Pairs of H in oxygen vacancies in amorphous Ga–Zn oxide (Ga:Zn = 1:2), from site to site", "method": "Plane-wave PAW DFT in our DFT code, at the one k-point (¼, ¼, ¼) and at the film's own fixed lattice. r²SCAN found the structures, with the middle of a smooth cutoff at 330 eV in the searches and then at 540 eV. HSE06, DD-PBE0 and HISS are single points at those structures, at 510 eV. DD-PBE0 has 1/ε∞ = 0.302 of exact exchange, by the film's calculated ε∞, and HISS is a double range-separated hybrid. An even number of electrons was relaxed without spin, and then tested for a lower magnetic state in r²SCAN, but in the hybrids only at saddles with a narrow gap. \"HSE06, relaxed\" is no single point, but has each structure converged again in HSE06. At each charge DFT relaxed starting structures about the site, and for a full shell that stayed there a learned potential proposed more. The lowest form at the site was taken, which needn't be the lowest in the cell. Where hops were searched, it then settled, step by step, into any lower minimum that it reaches with its electrons kept, either over less than 0.2 eV or, if that minimum is no hop away, by a way no higher than its lowest hop. Values are for the settled form unless they say otherwise. At charge 0 only forms with both H on metals were searched, and others may lie lower. At +2, which was searched less widely, the pair is H₂, or one H on metal with a hydroxyl near it. A hop moves an O or H by over 1.5 Å to another site, or changes what an H is bonded to. It keeps any trapped electrons at every minimum and saddle on its way, and in r²SCAN has a barrier back of at least 0.15 eV. Its barrier is r²SCAN's highest saddle over the start, with no zero-point energy or correction for images. Where it has several, those within 0.1 eV of that one were tested too, and some lower ones, as where its prefactor is large. Its rate adds the waiting time over any of them that lengthens the wait by a quarter or more in some method. An untested one may still be the slowest. A rate is along that one way, and counts no time in any minimum but the start. A hop's end may fall further. A single hop may be undone, so these aren't the activation energies of diffusion. Climbing-image nudged elastic bands (NEBs) ran towards the likeliest neighbouring minima. A saddle was sought at each hump, and any that converged was relaxed down both sides, until saddles, or NEBs with no hump, joined the two ends, or a few rounds had run. The lowest hops found are given, with each sort of end in turn. Rates are from harmonic transition-state theory with quantum modes and no thermal expansion, times Skodje and Truhlar's tunnelling factor for a parabolic barrier. A prefactor is one saddle's rate divided by exp(−barrier/kT), so it includes the zero-point energy, which the barrier leaves out. Every method's rate has r²SCAN's prefactor, in which any other mode within 15 cm⁻¹ of zero counts as 15. The modes are the whole cell's, at the lower cutoff. Structures and charges are r²SCAN's. In, Ga and Zn count as bonded to O within 2.65, 2.35 and 2.5 Å, and to H within 2.45, 2.2 and 2.25. A bond to O is broken or made if it passes that by 0.15 Å on both sides. Coordinates are in Å from the O, the vacant site, the H or the middle of two H.", "film's_making": "The film is modelled by 7 cubic, periodic and stoichiometric cells of 156 atoms, with no surface and no hydrogen of their own. A learned potential cooled each from a melt, at 30 K/ps from 1,900 to 700 K, at no pressure. Most compositions were cooled more slowly, but those like this one then tend to crystallise. 1 more of this film's cells was dropped for beginning to crystallise. r²SCAN relaxed the cells to zero pressure, though a cube keeps a shear stress of about 1 GPa, and aged them: it put a vacancy (neutral, and +2) or a proton at each O, or a hydride beside each metal atom, relaxed, undid that and relaxed again, and kept any form that was over 0.04 eV lower with no O–O or metal–metal bond. A wider search can still find lower ones. A sputtered or ALD film isn't made so, and its structure may differ.", "known_errors": "At 34 sites r²SCAN's search was repeated with twice the effort and another seed. Of their 50 lowest barriers, 37 stayed within 0.05 eV. The rest moved by a median of 24%, and three several-fold, mostly as the defect began in another form. At the full cutoff and with opposite finite differences, 12 hops' r²SCAN prefactors moved by 0.08 of a decade (root mean square; 20%), but the harmonic approximation itself wasn't tested. Converged again in cells eight times as large, in r²SCAN at the lower cutoff, 61 barriers moved by 0.10 eV (root mean square; 12% of their mean), and most where the defect rearranges the film widely. Nine more had saddles whose filled level lay over r²SCAN's conduction edge or within 0.3 eV of it, and at least four of those ionised. Even with their electrons kept at the defect, the nine fell by 25% on average (17% in HSE06 at those structures), and two by over 75%. At the same structures, 31 r²SCAN barriers differed in VASP by 0.05 eV (root mean square; 6%). Against the RPA at the same structures, 36 barriers of defects with H were on average 12% lower in r²SCAN, and 7 to 8% in HSE06 and DD-PBE0, while HISS's scattered by 12%. For 24 of bare vacancies, the root mean square difference was 5% in HSE06 and DD-PBE0, 10% in r²SCAN and 14% in HISS.", "lab_check": "We found no measured barrier or rate that is known to be this defect's, so these values are unchecked. Models of films' anneals and transistors' drift that were built on like calculations have missed their tests against measurements.", "cell": {"atoms": "Ga24 Zn48 O84", "side_Å": 12.61, "film's_density_g/cm³": 5.14}, "site": "cell 3, site 113 (GaZn3), an O that was chosen at random, apart from its cell's others", "charges": [{"charge": "0", "start": {"vacant_O_site_in_the_perfect_film": {"its_metals_(and_how_many_O_each_has)": "Ga at 1.92 Å (4 O), Zn at 1.96 Å (4 O), Zn at 1.99 Å (4 O), Zn at 2.09 Å (4 O)", "Bader_charge_e": -1.29, "electron's_potential_energy_over_the_mean_at_O_eV": -0.62}, "hydrogen_is": "two H on metals", "hydrogen": [{"nearest_O_Å": 2.465, "its_metals": "Zn at 1.67 Å (3 O), Zn at 1.76 Å (3 O), Zn at 1.92 Å (3 O)", "other_H_Å": 2.074, "Bader_charge_e": -0.44}, {"nearest_O_Å": 2.683, "its_metals": "Ga at 1.54 Å (3 O)", "other_H_Å": 2.074, "Bader_charge_e": -0.43}]}, "search": "31 relaxations at neighbouring places, 26 NEBs and 31 saddles", "hops": [{"hop": "H moves among the metals", "saddles_on_the_way": 4, "H_moves_Å": [0.59, 2.76], "film's_change": {"furthest_move": "O by 1.44 Å", "move_over_0.5_Å": "5 O, 3 Zn and 1 Ga", "bonds_broken": "4 Zn–O", "bonds_made": "1 Ga–O and 5 Zn–O"}, "saddle": {"its_unstable_mode_moves_most": "H", "hydrogen": [{"nearest_O_Å": 2.44, "its_metals": "Zn at 1.58 Å (3 O), Zn at 1.78 Å (3 O), Zn at 2.02 Å (3 O)", "other_H_Å": 2.374, "Bader_charge_e": -0.42}, {"nearest_O_Å": 2.432, "its_metals": "Zn at 1.71 Å (3 O), Zn at 2.12 Å (3 O), Ga at 2.15 Å (4 O)", "other_H_Å": 2.374, "Bader_charge_e": -0.49}], "atoms_within_3.5_Å_of_the_moving_H_xyz": "H 0.00 0.00 0.00; Zn -0.23 -0.62 1.57; Zn 1.91 0.19 -0.89; Ga -0.90 1.28 -1.47; H -0.21 -2.22 0.80; O 0.64 0.62 -2.26; O 0.76 1.46 1.99; O -1.19 2.40 -0.05; O -1.86 0.42 2.03; Ga -0.99 1.98 1.71; O 2.74 -1.19 0.05; Zn 1.56 -2.69 -0.06; Zn -1.72 -2.59 0.53; O -2.50 0.40 -1.95", "imaginary_wavenumber_cm⁻¹": 154}, "end": {"hydrogen_is": "two H on metals", "hydrogen": [{"nearest_O_Å": 2.77, "its_metals": "Zn at 1.62 Å (3 O), Zn at 1.73 Å (2 O), Zn at 2.10 Å (3 O)", "other_H_Å": 2.426, "Bader_charge_e": -0.43}, {"nearest_O_Å": 2.535, "its_metals": "Zn at 1.65 Å (2 O), Zn at 1.75 Å (4 O)", "other_H_Å": 2.426, "Bader_charge_e": -0.43}]}, "end_over_the_start_eV": {"r²SCAN": 0.0, "HSE06": 0.08, "DD-PBE0": 0.1, "HISS": 0.13, "HSE06, relaxed": 0.08}, "barrier_eV": {"r²SCAN": 0.45, "HSE06": 0.5, "DD-PBE0": 0.5, "HISS": 0.5, "HSE06, relaxed": 0.5}, "barrier's_range_across_methods": {"eV": 0.05, "percent_of_their_mean": 11}, "zero-point_change_eV": -0.03, "rates": {"100 °C": {"prefactor_THz": 23.0, "log10_of_the_rate_per_second": {"r²SCAN": 7.3, "HSE06": 6.6, "DD-PBE0": 6.6, "HISS": 6.7, "HSE06, relaxed": 6.6}, "range_in_decades": 0.7, "H's_rate_over_D's": 1.3}, "250 °C": {"prefactor_THz": 19.0, "log10_of_the_rate_per_second": {"r²SCAN": 9.0, "HSE06": 8.5, "DD-PBE0": 8.5, "HISS": 8.5, "HSE06, relaxed": 8.5}, "range_in_decades": 0.5, "H's_rate_over_D's": 1.2}, "400 °C": {"prefactor_THz": 18.0, "log10_of_the_rate_per_second": {"r²SCAN": 9.9, "HSE06": 9.5, "DD-PBE0": 9.5, "HISS": 9.5, "HSE06, relaxed": 9.5}, "range_in_decades": 0.4, "H's_rate_over_D's": 1.2}}}, {"hop": "from two H on metals to H₂", "saddles_on_the_way": 3, "H_moves_Å": [2.29, 1.04], "film's_change": {"furthest_move": "O by 1.45 Å", "move_over_0.5_Å": "4 O, 1 Ga and 3 Zn", "bonds_broken": "4 Zn–O", "bonds_made": "1 Ga–O and 3 Zn–O"}, "saddle": {"its_unstable_mode_moves_most": "H", "hydrogen": [{"nearest_O_Å": 2.789, "its_metals": "Zn at 1.79 Å (3 O), Zn at 1.83 Å (3 O), Zn at 2.08 Å (3 O)", "other_H_Å": 1.176, "Bader_charge_e": -0.21}, {"nearest_O_Å": 2.491, "its_metals": "Ga at 1.66 Å (4 O)", "other_H_Å": 1.176, "Bader_charge_e": -0.37}], "atoms_within_3.5_Å_of_the_moving_H_xyz": "H 0.00 0.00 0.00; H -0.30 0.88 -0.72; Zn 0.18 0.27 1.76; Zn -1.08 -1.43 0.36; Zn 1.66 -1.25 -0.05; O -1.35 1.48 1.94; O -1.95 -1.47 -1.37; Ga -0.41 2.23 -1.68; O 1.38 -1.86 -1.84; O 1.26 2.22 1.56; O 3.15 -0.05 -0.13; O -2.68 -1.06 1.48; O 1.23 1.71 -2.50; Ga -0.45 2.98 1.46; Zn 2.77 1.16 -1.51; Zn -0.24 -2.28 -2.64", "imaginary_wavenumber_cm⁻¹": 814}, "end": {"hydrogen_is": "H₂", "hydrogen": [{"nearest_O_Å": 2.549, "other_H_Å": 0.749, "Bader_charge_e": -0.02}, {"nearest_O_Å": 2.24, "its_metals": "Ga at 2.11 Å (4 O)", "other_H_Å": 0.749, "Bader_charge_e": -0.01}], "trapped_electrons": {"of_the_highest_filled_level": "Zn with 3 O has 14% (and gains 0.42 e), Zn with 3 O has 13% (and gains 0.34 e), Zn with 3 O has 13% (and gains 0.41 e)", "closest_of_those_metals": "Zn–Zn at 2.42 Å, against 2.91 in the perfect film"}}, "end_over_the_start_eV": {"r²SCAN": 0.14, "HSE06": 0.23, "DD-PBE0": 0.29, "HISS": 0.35, "HSE06, relaxed": 0.22}, "barrier_eV": {"r²SCAN": 0.81, "HSE06": 0.96, "DD-PBE0": 1.04, "HISS": 1.13, "HSE06, relaxed": 0.96}, "barrier's_range_across_methods": {"eV": 0.32, "percent_of_their_mean": 33}, "zero-point_change_eV": -0.08, "rates": {"100 °C": {"prefactor_THz": 56.0, "log10_of_the_rate_per_second": {"r²SCAN": 2.8, "HSE06": 0.8, "DD-PBE0": -0.3, "HISS": -1.6, "HSE06, relaxed": 0.7}, "range_in_decades": 4.3, "H's_rate_over_D's": 2.7}, "250 °C": {"prefactor_THz": 26.0, "log10_of_the_rate_per_second": {"r²SCAN": 5.6, "HSE06": 4.2, "DD-PBE0": 3.4, "HISS": 2.5, "HSE06, relaxed": 4.1}, "range_in_decades": 3.1, "H's_rate_over_D's": 2.0}, "400 °C": {"prefactor_THz": 19.0, "log10_of_the_rate_per_second": {"r²SCAN": 7.2, "HSE06": 6.1, "DD-PBE0": 5.5, "HISS": 4.8, "HSE06, relaxed": 6.1}, "range_in_decades": 2.4, "H's_rate_over_D's": 1.8}}}, {"hop": "from two H on metals to one H on metal and a hydroxyl", "saddles_on_the_way": 3, "H_moves_Å": [2.56, 0.6], "film's_change": {"furthest_move": "O by 1.44 Å", "move_over_0.5_Å": "3 O, 4 Zn and 1 Ga", "bonds_broken": "4 Zn–O", "bonds_made": "1 Ga–O and 4 Zn–O"}, "saddle": {"its_unstable_mode_moves_most": "H", "hydrogen": [{"nearest_O_Å": 1.442, "next_O_Å": 2.73, "between_those_O_Å": 2.92, "nearest_O's_metals": "Ga at 1.85 Å (4 O), Zn at 1.95 Å (5 O), Zn at 2.29 Å (3 O)", "its_metals": "Zn at 1.75 Å (3 O), Zn at 1.82 Å (3 O)", "other_H_Å": 3.092, "Bader_charge_e": 0.02}, {"nearest_O_Å": 2.439, "its_metals": "Zn at 1.69 Å (3 O), Ga at 1.72 Å (4 O)", "other_H_Å": 3.092, "Bader_charge_e": -0.46}], "atoms_within_3.5_Å_of_the_moving_H_xyz": "H 0.00 0.00 0.00; O 0.54 0.57 1.21; Zn 0.33 1.48 -0.88; Zn -1.00 -0.53 -1.43; Zn 1.94 -0.78 1.41; Zn 0.51 -2.61 -0.27; Zn 1.78 -0.50 -1.99; O -1.32 2.39 -0.11; O 2.17 -1.60 -0.48; O -2.77 -0.19 -0.53; O 0.57 -2.29 1.64; O -1.34 -2.47 -0.93; H 0.04 1.82 -2.50; Ga 0.36 1.50 2.80; Ga -2.92 1.55 0.05; Zn -2.80 -1.96 0.41; O 1.27 3.23 -0.35", "imaginary_wavenumber_cm⁻¹": 1191}, "end": {"hydrogen_is": "one H on metal and a hydroxyl", "hydrogen": [{"nearest_O_Å": 0.967, "next_O_Å": 2.37, "between_those_O_Å": 2.76, "nearest_O's_metals": "Ga at 1.89 Å (4 O), Zn at 2.04 Å (5 O)", "other_H_Å": 4.339, "Bader_charge_e": 0.59}, {"nearest_O_Å": 2.53, "its_metals": "Ga at 1.64 Å (4 O), Zn at 1.81 Å (2 O)", "other_H_Å": 4.339, "Bader_charge_e": -0.47}], "trapped_electrons": {"of_the_highest_filled_level": "Zn with 2 O has 13% (and gains 0.47 e), Zn with 3 O has 13% (and gains 0.41 e), Zn with 3 O has 12% (and gains 0.33 e)", "closest_of_those_metals": "Zn–Zn at 2.40 Å, against 2.91 in the perfect film"}}, "end_over_the_start_eV": {"r²SCAN": -0.18, "HSE06": -0.12, "DD-PBE0": -0.05, "HISS": 0.04, "HSE06, relaxed": -0.13}, "barrier_eV": {"r²SCAN": 1.34, "HSE06": 1.51, "DD-PBE0": 1.62, "HISS": 1.82, "HSE06, relaxed": 1.5}, "barrier's_range_across_methods": {"eV": 0.48, "percent_of_their_mean": 31}, "zero-point_change_eV": -0.1, "rates": {"100 °C": {"prefactor_THz": 130.0, "log10_of_the_rate_per_second": {"r²SCAN": -3.9, "HSE06": -6.2, "DD-PBE0": -7.7, "HISS": -10.5, "HSE06, relaxed": -6.1}, "range_in_decades": 6.5, "H's_rate_over_D's": 3.7}, "250 °C": {"prefactor_THz": 39.0, "log10_of_the_rate_per_second": {"r²SCAN": 0.7, "HSE06": -0.9, "DD-PBE0": -2.0, "HISS": -3.9, "HSE06, relaxed": -0.9}, "range_in_decades": 4.7, "H's_rate_over_D's": 2.2}, "400 °C": {"prefactor_THz": 24.0, "log10_of_the_rate_per_second": {"r²SCAN": 3.4, "HSE06": 2.1, "DD-PBE0": 1.3, "HISS": -0.2, "HSE06, relaxed": 2.1}, "range_in_decades": 3.6, "H's_rate_over_D's": 1.9}}}]}], "note_on_the_runs": "A run of rough relaxations has up to four, with the time of all and the steps of the longest.", "run_times": ["rough r²SCAN relaxations of a search, in our DFT code, 8 runs (157 atoms): 440 to 4,843 s each on 4 vCPUs (AMD EPYC, Intel Xeon).", "rough r²SCAN bands, with their saddles and descents, in our DFT code, 26 runs (157 atoms): 116 to 3,692 s each on 4 vCPUs (AMD EPYC, Intel Xeon).", "r²SCAN saddle search and single point, in our DFT code, 3 runs (157 atoms): 270 to 566 s each on 8 vCPUs (AMD EPYC, Intel Xeon).", "single points in HSE06, DD-PBE0, HISS, with the search for lower states, in our DFT code, 6 runs (157 atoms): 39 to 57 s each on one H100.", "HSE06 saddle search and single point, in our DFT code, 3 runs (157 atoms): 23 to 32 s each on one H100.", "r²SCAN relaxation and single point, in our DFT code, 3 runs (157 atoms): 229 to 267 s each on 8 vCPUs (AMD EPYC, Intel Xeon).", "HSE06 relaxation and single point, in our DFT code, 3 runs (157 atoms): 22 to 24 s each on one H100.", "the whole cell's rough r²SCAN force constants, by finite differences, in our DFT code, 4 runs (157 atoms): 155 to 220 s each on one H100."]}